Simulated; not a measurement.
{"material": "P6₃/mmc Sm(0001) on I-42d SiO₂(100)", "family": "metals on semiconductors and insulators", "design": {"substrate": "SiO2 I-42d", "film": "Sm", "fit": 1}, "method": "One abrupt interface between two stoichiometric slabs in vacuum, at 0 K, with the film strained to the substrate. Indices are on the axes of each space group's standard setting. Each crystal was relaxed beforehand in r²SCAN+rVV10 in VASP. The learned potential PET-MAD ranked its faces and endings, and with D3 chose the arrangement, and but for magnetic metals and some other magnets set the film's thinning and inner displacements and each slab's far face, which DFT holds as they are. r²SCAN+rVV10 in our DFT code (PAW, 480 eV, dipole correction) relaxed up to 6 Å on each side of the interface, and the same atoms of each slab alone, for up to three pairs of endings. The values are those of the pair with the highest work of separation less the cost of its two cuts, which is the potential's less what the bare slabs gain in DFT. That pair's bare substrate is then looked up in a table, made once beforehand, of the slabs that this library's calculations relaxed for the same cut of that face. The lowest in the same cell and on the same k-mesh is taken, unless one on another mesh, or in a smaller cell that tiles this one, is clearly lower. Any with more paired anions is passed over. The table's slab is run as it stands, in this cell and on this k-mesh, and here it's 1.07 J/m² lower than the search's own. So the work of separation, the substrate's bare levels and the dipole are that slab's. The bare film is the search's own, and may not be its lowest. The field that carries the joined cell's band edges to the interface is still fitted with the search's own slab. Band edges are those of the unstrained bulk crystals in HSE06, plus any spin–orbit shift, lined up by the atoms' potentials in each slab's middle, and followed to the interface along any field there.", "check_against_measurements": {"summary": "The barriers were compared with published measurements on 249 pairs, whatever face was measured and with a pair's two barriers related by its measured gap, and were 0.45 eV off for electrons and 0.53 for holes (root mean square), with the largest misses on wide gaps. Their differences between two substrates under one metal beat predicting none, though for electrons only narrowly without the gaps of over 5 eV, but those between two metals on one substrate didn't: they were 0.44 eV off against 0.38, though 70% of those measured at 0.2 eV or more had the right sign. The works were compared with those of 62 pairs, mostly from liquid drops on ceramics or glass and then raised by 28% (the median by which the solid metals' calculated surface energies exceed their liquids' measured surface tensions), and were 0.76 J/m² too high on average, most of all on nitrides, SiC and diamond, and their differences were worse than predicting none (1.04 against 0.54 J/m²). The dipole is unchecked. Where two metals' barriers were calculated to differ by 0.65 eV or more, the measured difference was typically a third of that, so a ranking of metals is the calculation's, and may not hold in real contacts. The 25 electron barriers that were calculated at 0.6 eV or less, with 1.5 eV or more for holes, were 0.5 eV too low on average. About a fifth of the library was added after this comparison: most of its magnets, ordered alloys and semimetals, every crystal of over 24 atoms, and those with Pr, Nd or a noble gas. Eleven electron barriers with those metals, seven of them Cr's, were then 0.77 eV off, or 0.43 without Cr on BN, which was 2.2 eV too low. Three more were stopped unfinished.", "properties": {"electron barrier": {"bar": "missed, with an error in a change of substrate of 0.63 eV, against a bar of 0.40 and 1.31 for predicting no change", "least_change_taken_as_resolved": "0.65 eV"}, "hole barrier": {"bar": "missed, with an error in a change of substrate of 0.80 eV, against a bar of 0.40 and 1.71 for predicting no change", "least_change_taken_as_resolved": "0.8 eV"}}, "failed": {"a barrier's change between two metals on one substrate": "an error of 0.44 eV, against a bar of 0.40 and 0.38 for predicting no change", "work of separation": "an error in a change of 1.04 J/m², against a bar of 0.45 and 0.54 for predicting no change"}}, "known_limit": "Against measurements of liquid metals on crystals with a gap, this method's works of separation did worse than predicting no change. They are those of ideal, clean faces, and can be many times the measured ones, above all on diamond, SiC and nitrides. Where our DFT code holds a lanthanide's 4f shell in the core, it uses pslibrary's PAW files with an added f projector. That projector was set by agreement with VASP, so a repeat in VASP isn't wholly independent. Our DFT code often warns that a k-mesh, which is shifted off Γ, lacks the crystal's symmetry. For 107 bulk crystals with that warning, the HSE06 gaps were within 0.1 eV of VASP's. Its effect on the slabs is untested.", "warnings": ["The 4f electrons of Sm are held in the core, as for a trivalent atom, by pslibrary's PAW files with an added f projector that was set by agreement with VASP.", "Nothing tests how far the two crystals would react in time, or whether this interface could be grown. Other faces, endings or oxygen contents can give very different values."], "caution": "Some of these results are doubtful; see the notes after them.", "substrate": {"formula": "SiO2", "space_group": "I-42d", "lattice_lengths_A": [4.886, 4.886, 7.298], "face": "(100)", "cells_in_the_ending": 1, "outer_planes_before_relaxing": "O, O at 0.7 Å, Si₂ at 1.2 Å, O at 1.7 Å (the cut goes through a plane of O₂, and leaves it partly filled, with O)", "on_the_relaxed_bare_face": "each element's outermost atom lies at a depth of 0.0 Å for O and 1.0 Å for Si", "hse06_gap_eV": 7.83, "r2scan_rvv10_gap_without_spin_orbit_coupling_eV": 6.53, "spin_orbit_coupling_included": false, "bare_ionisation_energy_eV": 9.79, "bare_electron_affinity_eV": 1.96}, "film": {"formula": "Sm", "space_group": "P6_3/mmc", "lattice_lengths_A": [3.631, 3.631, 11.685], "face": "(0001)", "cells_in_the_ending": 1, "outer_planes_before_relaxing": "Sm, Sm at 2.9 Å", "note": "The lattice lengths are the unstrained crystal's, and the bare levels the strained film's.", "bare_work_function_eV": 3.31}, "fit": "12 cells of Sm(0001) on 4 of SiO₂(100), with [11-20] along [001], in 142.6 Å² and 240 atoms; the film is strained by +3.6% and +0.5% in the plane and −1.2% along its normal", "values": {"electron_barrier_eV": 2.17, "hole_barrier_eV": 5.66, "work_of_separation_J_per_m2": 2.02, "shortest_distance_across_A": 2.3, "interface_dipole_eV": -0.81}, "standard_errors": {}, "definitions": {"electron_barrier_eV": "The substrate's conduction edge less the Fermi level.", "hole_barrier_eV": "The Fermi level less the substrate's valence edge.", "work_of_separation_J_per_m2": "The energy to part the interface into two relaxed slabs, with the film still strained.", "shortest_distance_across_A": "The shortest distance between an atom of the substrate and one of the film.", "interface_dipole_eV": "How far joining raises the film's levels against the substrate's, from where a common vacuum level puts them."}, "search": ["the learned potential PET-MAD, with D3's dispersion, relaxed 32 placings, and has a work of separation of 3.16 J/m² for this one, against its own bare slabs", "SiO₂ ends, before relaxing and in one cell of its face, in O, O at 0.7 Å, Si₂ at 1.2 Å, O at 1.7 Å (the cut goes through a plane of O₂, and leaves it partly filled, with O)", "Sm ends, before relaxing and in one cell of its face, in Sm, Sm at 2.9 Å", "the potential has no spin, and was given Y in place of Sm"], "other_endings": [], "bonding": "shortest distance across 2.30 Å (Sm–O, the film's atom first); contacts within 1.17 times their covalent radii and 0.7 Å of both atoms' shortest: Sm–O 12.6 per nm² at 2.30–2.86 Å, Sm–Si 4.9 per nm² at 2.94–3.18 Å", "structure": {"cell_A": [[0.0, 7.298, 0.0], [-19.543, 0.0, 0.0], [0.0, 0.0, 43.2]], "symbols": "O O Si Si O O O O Si Si O O O O Si Si O O O O Si Si O O O O Si Si O O O O Si Si O O O O Si Si O O O O Si Si O O O O Si Si O O O O Si Si O O O O Si Si O O O O Si Si O O O O Si Si O O O O Si Si O O O O Si Si O O O O Si Si O O O O Si Si O O O O Si Si O O O O Si Si O O O O Si Si O O O O Si Si O O O O Si Si O O O O Si Si O O O O Si Si O O O O Si Si O O O O Si Si O O O O Si Si O O O O Si Si O O O O Si Si O O O O Si Si O O O O Si Si O O O O Si Si O O Sm Sm Sm Sm Sm Sm Sm Sm Sm Sm Sm Sm Sm Sm Sm Sm Sm Sm Sm Sm Sm Sm Sm Sm Sm Sm Sm Sm Sm Sm Sm Sm Sm Sm Sm Sm Sm Sm Sm Sm Sm Sm Sm Sm Sm Sm Sm Sm", "substrate_atoms": 192, "positions_from_the_learned_potential_A": [[-10.57, 0.76, 6.93], [-13.59, 2.74, 7.6], [-14.82, 1.63, 7.99], [-12.49, 3.28, 8.57], [-11.03, 2.75, 8.72], [-12.79, 4.59, 9.39], [-14.11, 1.02, 9.37], [-10.91, 6.36, 10.04], [-12.17, 5.53, 10.6], [-9.73, 0.05, 10.55], [-13.37, 6.47, 11.09], [-10.3, 0.91, 11.79], [-11.69, 4.55, 11.79], [-13.44, 2.74, 12.49], [-9.77, 1.82, 13.02], [-12.21, 3.65, 13.02], [-10.99, 2.74, 13.55], [-12.74, 4.56, 14.24], [-14.13, 0.91, 14.24], [-10.99, 6.39, 14.93], [-12.21, 5.47, 15.46], [-14.66, 0.0, 15.46], [-13.44, 6.39, 15.99], [-10.3, 0.91, 16.68], [-11.69, 4.56, 16.68], [-13.44, 2.74, 17.38], [-9.77, 1.82, 17.9], [-12.21, 3.65, 17.9], [-10.99, 2.74, 18.43], [-12.74, 4.56, 19.13], [-14.13, 0.91, 19.13], [-10.99, 6.39, 19.82], [-12.21, 5.47, 20.35], [-14.66, 0.0, 20.35], [-13.44, 6.37, 20.89], [-10.38, 0.86, 21.57], [-11.58, 4.6, 21.56], [-13.42, 2.84, 22.04], [-9.9, 1.62, 22.9], [-12.18, 3.64, 22.69], [-11.03, 2.7, 23.32], [-12.79, 4.55, 23.9], [-13.91, 1.25, 23.99], [-10.96, 5.75, 25.49], [-12.53, 5.32, 25.26], [-14.65, 0.52, 25.25], [-13.53, 6.57, 25.51], [-12.9, 4.4, 26.59], [-5.68, 0.76, 6.93], [-8.7, 2.74, 7.6], [-9.94, 1.63, 7.99], [-7.6, 3.28, 8.57], [-6.15, 2.75, 8.72], [-7.91, 4.59, 9.39], [-9.23, 1.02, 9.37], [-6.03, 6.36, 10.04], [-7.28, 5.53, 10.6], [-4.84, 0.05, 10.55], [-8.48, 6.47, 11.09], [-5.41, 0.91, 11.79], [-6.8, 4.55, 11.79], [-8.55, 2.74, 12.49], [-4.89, 1.82, 13.02], [-7.33, 3.65, 13.02], [-6.11, 2.74, 13.55], [-7.86, 4.56, 14.24], [-9.24, 0.91, 14.24], [-6.11, 6.39, 14.93], [-7.33, 5.47, 15.46], [-9.77, 0.0, 15.46], [-8.55, 6.39, 15.99], [-5.41, 0.91, 16.68], [-6.8, 4.56, 16.68], [-8.55, 2.74, 17.38], [-4.89, 1.82, 17.9], [-7.33, 3.65, 17.9], [-6.11, 2.74, 18.43], [-7.86, 4.56, 19.13], [-9.24, 0.91, 19.13], [-6.11, 6.39, 19.82], [-7.33, 5.47, 20.35], [-9.77, 0.0, 20.35], [-8.53, 6.42, 20.89], [-5.38, 0.92, 21.58], [-6.97, 4.44, 21.57], [-8.51, 2.37, 22.52], [-4.84, 1.78, 22.82], [-7.36, 3.46, 22.79], [-6.04, 2.71, 23.36], [-7.9, 4.31, 24.07], [-9.74, 0.52, 24.1], [-6.05, 6.22, 24.42], [-7.2, 5.31, 25.09], [-9.87, 7.13, 25.58], [-8.4, 6.25, 25.7], [-6.61, 4.63, 26.48], [-0.8, 0.76, 6.93], [-3.82, 2.74, 7.6], [-5.05, 1.63, 7.99], [-2.72, 3.28, 8.57], [-1.26, 2.75, 8.72], [-3.02, 4.59, 9.39], [-4.34, 1.02, 9.37], [-1.14, 6.36, 10.04], [-2.4, 5.53, 10.6], [-19.5, 0.05, 10.55], [-3.59, 6.47, 11.09], [-0.53, 0.91, 11.79], [-1.92, 4.55, 11.79], [-3.66, 2.74, 12.49], [-0.0, 1.82, 13.02], [-2.44, 3.65, 13.02], [-1.22, 2.74, 13.55], [-2.97, 4.56, 14.24], [-4.36, 0.91, 14.24], [-1.22, 6.39, 14.93], [-2.44, 5.47, 15.46], [-4.89, 0.0, 15.46], [-3.66, 6.39, 15.99], [-0.53, 0.91, 16.68], [-1.92, 4.56, 16.68], [-3.66, 2.74, 17.38], [-0.0, 1.82, 17.9], [-2.44, 3.65, 17.9], [-1.22, 2.74, 18.43], [-2.97, 4.56, 19.13], [-4.36, 0.91, 19.13], [-1.22, 6.39, 19.82], [-2.44, 5.47, 20.35], [-4.89, 0.0, 20.35], [-3.67, 6.37, 20.89], [-0.47, 0.99, 21.55], [-1.88, 4.55, 21.55], [-3.63, 2.75, 22.35], [-19.54, 1.85, 22.83], [-2.4, 3.68, 22.79], [-1.22, 2.76, 23.39], [-2.84, 4.71, 23.97], [-4.33, 0.83, 24.03], [-1.15, 6.41, 25.34], [-2.46, 5.46, 25.31], [-5.11, 0.02, 25.25], [-3.81, 6.28, 25.85], [-2.23, 4.45, 26.6], [-15.45, 0.76, 6.93], [-18.48, 2.74, 7.6], [-0.17, 1.63, 7.99], [-17.37, 3.28, 8.57], [-15.92, 2.75, 8.72], [-17.68, 4.59, 9.39], [-19.0, 1.02, 9.37], [-15.8, 6.36, 10.04], [-17.05, 5.53, 10.6], [-14.62, 0.05, 10.55], [-18.25, 6.47, 11.09], [-15.18, 0.91, 11.79], [-16.57, 4.55, 11.79], [-18.32, 2.74, 12.49], [-14.66, 1.82, 13.02], [-17.1, 3.65, 13.02], [-15.88, 2.74, 13.55], [-17.63, 4.56, 14.24], [-19.02, 0.91, 14.24], [-15.88, 6.39, 14.93], [-17.1, 5.47, 15.46], [0.0, 0.0, 15.46], [-18.32, 6.39, 15.99], [-15.18, 0.91, 16.68], [-16.57, 4.56, 16.68], [-18.32, 2.74, 17.38], [-14.66, 1.82, 17.9], [-17.1, 3.65, 17.9], [-15.88, 2.74, 18.43], [-17.63, 4.56, 19.13], [-19.02, 0.91, 19.13], [-15.88, 6.39, 19.82], [-17.1, 5.47, 20.35], [0.0, 0.0, 20.35], [-18.33, 6.38, 20.89], [-15.16, 0.92, 21.6], [-16.58, 4.6, 21.6], [-18.31, 2.84, 22.52], [-14.59, 1.95, 22.69], [-17.04, 3.76, 22.88], [-15.8, 2.83, 23.32], [-17.39, 4.77, 24.12], [-19.16, 0.82, 24.01], [-15.91, 7.02, 24.47], [-16.88, 5.92, 25.12], [-0.03, 0.39, 25.52], [-18.18, 6.68, 25.85], [-16.12, 5.34, 26.46], [-3.21, 2.65, 36.27], [-1.07, 2.66, 33.51], [-2.15, 0.81, 30.54], [-1.12, 2.6, 27.51], [-6.47, 4.48, 36.27], [-4.33, 4.48, 33.51], [-5.47, 2.73, 30.54], [-4.45, 4.58, 27.56], [-3.21, 6.3, 36.27], [-1.07, 6.31, 33.51], [-2.21, 4.41, 30.66], [-1.01, 6.17, 27.9], [-6.47, 0.83, 36.27], [-4.33, 0.83, 33.51], [-5.38, 6.29, 30.59], [-4.38, 0.81, 27.94], [-9.73, 2.65, 36.27], [-7.58, 2.66, 33.51], [-8.64, 0.94, 30.69], [-7.53, 2.91, 27.76], [-12.98, 4.48, 36.27], [-10.84, 4.48, 33.51], [-11.99, 2.73, 30.61], [-10.94, 4.61, 27.82], [-9.73, 6.3, 36.27], [-7.58, 6.31, 33.51], [-8.72, 4.54, 30.56], [-7.57, 6.47, 27.87], [-12.98, 0.83, 36.27], [-10.84, 0.83, 33.51], [-11.99, 6.36, 30.62], [-10.75, 1.01, 28.12], [-16.24, 2.65, 36.27], [-14.1, 2.66, 33.51], [-15.24, 0.85, 30.55], [-13.98, 2.6, 27.6], [-19.5, 4.48, 36.27], [-17.35, 4.48, 33.51], [-18.57, 2.57, 30.57], [-17.28, 4.29, 28.0], [-16.24, 6.3, 36.27], [-14.1, 6.31, 33.51], [-15.18, 4.41, 30.62], [-14.25, 6.12, 27.75], [-19.5, 0.83, 36.27], [-17.35, 0.83, 33.51], [-18.39, 6.25, 30.62], [-17.43, 0.68, 27.73]], "relaxed_positions_A": [[-10.57, 0.76, 6.93], [-13.59, 2.74, 7.6], [-14.82, 1.63, 7.99], [-12.49, 3.28, 8.57], [-11.03, 2.75, 8.72], [-12.79, 4.59, 9.39], [-14.11, 1.02, 9.37], [-10.91, 6.36, 10.04], [-12.17, 5.53, 10.6], [-9.73, 0.05, 10.55], [-13.37, 6.47, 11.09], [-10.3, 0.91, 11.79], [-11.69, 4.55, 11.79], [-13.44, 2.74, 12.49], [-9.77, 1.82, 13.02], [-12.21, 3.65, 13.02], [-10.99, 2.74, 13.55], [-12.74, 4.56, 14.24], [-14.13, 0.91, 14.24], [-10.99, 6.39, 14.93], [-12.21, 5.47, 15.46], [-14.66, 0.0, 15.46], [-13.44, 6.39, 15.99], [-10.3, 0.91, 16.68], [-11.69, 4.56, 16.68], [-13.44, 2.74, 17.38], [-9.77, 1.82, 17.9], [-12.21, 3.65, 17.9], [-10.99, 2.74, 18.43], [-12.74, 4.56, 19.13], [-14.13, 0.91, 19.13], [-10.99, 6.39, 19.82], [-12.21, 5.47, 20.35], [-14.66, 0.0, 20.35], [-13.45, 6.37, 20.88], [-10.38, 0.88, 21.55], [-11.59, 4.6, 21.55], [-13.42, 2.86, 22.01], [-9.9, 1.63, 22.89], [-12.2, 3.66, 22.7], [-11.05, 2.7, 23.31], [-12.81, 4.56, 23.9], [-13.87, 1.21, 23.93], [-10.93, 5.75, 25.4], [-12.5, 5.3, 25.28], [-14.61, 0.5, 25.23], [-13.47, 6.58, 25.54], [-12.85, 4.36, 26.57], [-5.68, 0.76, 6.93], [-8.7, 2.74, 7.6], [-9.94, 1.63, 7.99], [-7.6, 3.28, 8.57], [-6.15, 2.75, 8.72], [-7.91, 4.59, 9.39], [-9.23, 1.02, 9.37], [-6.03, 6.36, 10.04], [-7.28, 5.53, 10.6], [-4.84, 0.05, 10.55], [-8.48, 6.47, 11.09], [-5.41, 0.91, 11.79], [-6.8, 4.55, 11.79], [-8.55, 2.74, 12.49], [-4.89, 1.82, 13.02], [-7.33, 3.65, 13.02], [-6.11, 2.74, 13.55], [-7.86, 4.56, 14.24], [-9.24, 0.91, 14.24], [-6.11, 6.39, 14.93], [-7.33, 5.47, 15.46], [-9.77, 0.0, 15.46], [-8.55, 6.39, 15.99], [-5.41, 0.91, 16.68], [-6.8, 4.56, 16.68], [-8.55, 2.74, 17.38], [-4.89, 1.82, 17.9], [-7.33, 3.65, 17.9], [-6.11, 2.74, 18.43], [-7.86, 4.56, 19.13], [-9.24, 0.91, 19.13], [-6.11, 6.39, 19.82], [-7.33, 5.47, 20.35], [-9.77, 0.0, 20.35], [-8.53, 6.41, 20.88], [-5.37, 0.95, 21.55], [-6.95, 4.45, 21.56], [-8.54, 2.43, 22.48], [-4.84, 1.81, 22.82], [-7.38, 3.5, 22.8], [-6.08, 2.71, 23.33], [-7.92, 4.38, 24.04], [-9.7, 0.54, 24.06], [-6.06, 6.24, 24.45], [-7.23, 5.35, 25.12], [-9.89, 7.14, 25.56], [-8.41, 6.32, 25.73], [-6.67, 4.59, 26.46], [-0.8, 0.76, 6.93], [-3.82, 2.74, 7.6], [-5.05, 1.63, 7.99], [-2.72, 3.28, 8.57], [-1.26, 2.75, 8.72], [-3.02, 4.59, 9.39], [-4.34, 1.02, 9.37], [-1.14, 6.36, 10.04], [-2.4, 5.53, 10.6], [-19.5, 0.05, 10.55], [-3.59, 6.47, 11.09], [-0.53, 0.91, 11.79], [-1.92, 4.55, 11.79], [-3.66, 2.74, 12.49], [0.0, 1.82, 13.02], [-2.44, 3.65, 13.02], [-1.22, 2.74, 13.55], [-2.97, 4.56, 14.24], [-4.36, 0.91, 14.24], [-1.22, 6.39, 14.93], [-2.44, 5.47, 15.46], [-4.89, 0.0, 15.46], [-3.66, 6.39, 15.99], [-0.53, 0.91, 16.68], [-1.92, 4.56, 16.68], [-3.66, 2.74, 17.38], [0.0, 1.82, 17.9], [-2.44, 3.65, 17.9], [-1.22, 2.74, 18.43], [-2.97, 4.56, 19.13], [-4.36, 0.91, 19.13], [-1.22, 6.39, 19.82], [-2.44, 5.47, 20.35], [-4.89, 0.0, 20.35], [-3.67, 6.37, 20.88], [-0.47, 1.0, 21.53], [-1.88, 4.55, 21.55], [-3.65, 2.8, 22.37], [-19.54, 1.81, 22.85], [-2.39, 3.69, 22.81], [-1.22, 2.73, 23.38], [-2.77, 4.73, 23.99], [-4.34, 0.84, 24.01], [-1.15, 6.41, 25.42], [-2.46, 5.47, 25.38], [-5.1, 0.04, 25.26], [-3.81, 6.31, 25.83], [-2.29, 4.45, 26.64], [-15.45, 0.76, 6.93], [-18.48, 2.74, 7.6], [-0.17, 1.63, 7.99], [-17.37, 3.28, 8.57], [-15.92, 2.75, 8.72], [-17.68, 4.59, 9.39], [-19.0, 1.02, 9.37], [-15.8, 6.36, 10.04], [-17.05, 5.53, 10.6], [-14.62, 0.05, 10.55], [-18.25, 6.47, 11.09], [-15.18, 0.91, 11.79], [-16.57, 4.55, 11.79], [-18.32, 2.74, 12.49], [-14.66, 1.82, 13.02], [-17.1, 3.65, 13.02], [-15.88, 2.74, 13.55], [-17.63, 4.56, 14.24], [-19.02, 0.91, 14.24], [-15.88, 6.39, 14.93], [-17.1, 5.47, 15.46], [0.0, 0.0, 15.46], [-18.32, 6.39, 15.99], [-15.18, 0.91, 16.68], [-16.57, 4.56, 16.68], [-18.32, 2.74, 17.38], [-14.66, 1.82, 17.9], [-17.1, 3.65, 17.9], [-15.88, 2.74, 18.43], [-17.63, 4.56, 19.13], [-19.02, 0.91, 19.13], [-15.88, 6.39, 19.82], [-17.1, 5.47, 20.35], [0.0, 0.0, 20.35], [-18.33, 6.38, 20.88], [-15.17, 0.94, 21.56], [-16.6, 4.56, 21.57], [-18.3, 2.8, 22.54], [-14.58, 1.94, 22.68], [-17.04, 3.74, 22.88], [-15.78, 2.82, 23.3], [-17.38, 4.77, 24.09], [-19.17, 0.72, 23.97], [-15.85, 6.96, 24.46], [-16.8, 5.86, 25.15], [0.08, 0.3, 25.54], [-18.11, 6.61, 25.87], [-16.03, 5.18, 26.4], [-3.3, 2.6, 36.45], [-1.16, 2.61, 33.69], [-2.2, 0.84, 30.73], [-1.14, 2.51, 27.56], [-6.56, 4.43, 36.45], [-4.42, 4.43, 33.69], [-5.53, 2.67, 30.64], [-4.54, 4.5, 27.61], [-3.3, 6.25, 36.45], [-1.16, 6.26, 33.69], [-2.29, 4.4, 30.83], [-1.09, 6.13, 28.1], [-6.56, 0.78, 36.45], [-4.42, 0.78, 33.69], [-5.42, 6.23, 30.74], [-4.38, 0.77, 28.01], [-9.82, 2.6, 36.45], [-7.67, 2.61, 33.69], [-8.73, 0.9, 30.82], [-7.66, 2.74, 27.74], [-13.07, 4.43, 36.45], [-10.93, 4.43, 33.69], [-12.1, 2.7, 30.75], [-10.94, 4.55, 27.96], [-9.82, 6.25, 36.45], [-7.67, 6.26, 33.69], [-8.71, 4.44, 30.75], [-7.65, 6.36, 28.04], [-13.07, 0.78, 36.45], [-10.93, 0.78, 33.69], [-12.06, 6.31, 30.79], [-10.93, 0.97, 28.11], [-16.33, 2.6, 36.45], [-14.19, 2.61, 33.69], [-15.28, 0.83, 30.75], [-14.15, 2.63, 27.66], [-19.59, 4.43, 36.45], [-17.44, 4.43, 33.69], [-18.65, 2.62, 30.74], [-17.42, 4.35, 28.02], [-16.33, 6.25, 36.45], [-14.19, 6.26, 33.69], [-15.25, 4.4, 30.74], [-14.26, 6.14, 27.85], [-19.59, 0.78, 36.45], [-17.44, 0.78, 33.69], [-18.47, 6.28, 30.82], [-17.57, 0.73, 27.92]], "largest_force_eV_per_A": 0.033}, "notes_on_the_results": {"warnings": ["Alone, the slab of SiO₂ has states deep in its gap, as a face that isn't fully reconstructed does. Its bare levels, the dipole and the work may therefore be far from a real surface's, and so may the line-up where the crystals hardly bond.", "Alone, the slab of SiO₂ has rearranged, moving an atom of O by 2.1 Å. Its bare levels are that slab's, and the work is measured against it.", "The method joins the film to the table's slab again only where under 0.5 J/m² of work is left, so this joined cell is the search's own, and may not be the lowest. A lower one would have a higher work, and could have another line-up and dipole.", "The comparison with measurements had each search's own bare slabs and joined cell, so it doesn't test a work that is found this way."]}, "run_times": ["structure search with the learned potential PET-MAD and D3 (240 atoms): 654 s on 16 vCPUs (Intel Xeon).", "r²SCAN+rVV10 potentials and edges of a bulk crystal in our DFT code (6 atoms): 6 s on 16 vCPUs (AMD EPYC).", "HSE06 band edges of a bulk crystal in our DFT code (6 atoms): 8 s on 16 vCPUs (AMD EPYC).", "r²SCAN+rVV10 relaxation of a slab in our DFT code, 2 runs (192 to 240 atoms): 539 to 984 s each on 16 vCPUs (AMD EPYC, Intel Xeon).", "r²SCAN+rVV10 single point of a slab in our DFT code (240 atoms): 215 s on 60 vCPUs (AMD EPYC).", "r²SCAN+rVV10 single point of a slab in our DFT code (192 atoms): 305 s on 16 vCPUs (AMD EPYC).", "r²SCAN+rVV10 relaxation of a slab in our DFT code (48 atoms): 200 s on 16 vCPUs (AMD EPYC).", "r²SCAN+rVV10 single point of a slab in our DFT code (48 atoms): 187 s on 16 vCPUs (AMD EPYC).", "r²SCAN+rVV10 single point of the table's slab in our DFT code (192 atoms): 385 s on 16 vCPUs (Intel Xeon).", "HSE06 band edges of SiO₂, at listed points and over the zone, in our DFT code (6 atoms): 9 s on 16 vCPUs (AMD EPYC)."]}